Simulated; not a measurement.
{"material": "Fm-3m Na₂Se(111) on Fm-3m PbS(111)", "family": "junctions of semiconductors and insulators", "design": {"substrate": "PbS", "film": "Na2Se", "fit": 1}, "method": "One abrupt interface between two stoichiometric slabs in vacuum, at 0 K, with the film strained to the substrate. Indices are on the axes of each space group's standard setting. Each crystal was relaxed beforehand in r²SCAN+rVV10 in VASP. The learned potential PET-MAD ranked its faces and endings, and with D3 chose the arrangement, and but for magnetic metals and some other magnets set the film's thinning and inner displacements and each slab's far face, which DFT holds as they are. r²SCAN+rVV10 in our DFT code (PAW, 480 eV, dipole correction) relaxed up to 6 Å on each side of the interface, and the same atoms of each slab alone, for up to three pairs of endings. The values are those of the pair with the highest work of separation less the cost of its two cuts, which is the potential's less what the bare slabs gain in DFT. Band edges are those of the unstrained bulk crystals in HSE06, plus any spin–orbit shift, lined up by the atoms' potentials in each slab's middle, and followed to the interface along any field there. The spin–orbit shifts of PbS are HSE06's own, on that build. They're how far the whole zone's edges move, against the mean potential, when the coupling is turned on. The spin–orbit shifts of Na₂Se are from r²SCAN in VASP.", "check_against_measurements": {"summary": "The valence offsets were compared with published measurements on 103 pairs, whatever face was measured, and the conduction offsets on 40, many of them derived from measured gaps. They were 0.91 and 0.93 eV off (root mean square). Half of the valence offsets were within 0.38 eV, but 19 missed by over 1 eV, and the worst by 3.9 eV. Sorted afterwards, those with a face that is said to be made neutral by a partly filled plane, or with a warning of a field, did no better than predicting no change, and those with a gap of over 6 eV were about 1.2 eV off. The work and the dipole are unchecked. About a fifth of the library was added after this comparison: most of its magnets, ordered alloys and semimetals, every crystal of over 24 atoms, and those with Pr, Nd or a noble gas.", "properties": {"valence offset": {"bar": "missed, with a mean error in a change of 0.92 eV, against a bar of 0.35 and 1.76 for predicting no change", "least_change_taken_as_resolved": "0.95 eV"}, "conduction offset": {"bar": "missed, with a mean error in a change of 0.70 eV, against a bar of 0.35 and 1.42 for predicting no change", "least_change_taken_as_resolved": "0.95 eV"}}}, "known_limit": "Our DFT code often warns that a k-mesh, which is shifted off Γ, lacks the crystal's symmetry. For 107 bulk crystals with that warning, the HSE06 gaps were within 0.1 eV of VASP's. Its effect on the slabs is untested.", "warnings": ["Nothing tests how far the two crystals would react in time, or whether this interface could be grown. Other faces, endings or oxygen contents can give very different values."], "caution": "Some of these results are doubtful; see the notes after them.", "substrate": {"formula": "PbS", "space_group": "Fm-3m", "lattice_lengths_A": [5.944, 5.944, 5.944], "face": "(111)", "cells_in_the_ending": 2, "outer_planes_before_relaxing": "Pb, S₂ at 1.7 Å", "on_the_relaxed_bare_face": "each element's outermost atom lies at a depth of 0.0 Å for Pb and 1.3 Å for S", "hse06_gap_eV": 0.3, "r2scan_rvv10_gap_without_spin_orbit_coupling_eV": 0.59, "spin_orbit_coupling_included": true, "bare_ionisation_energy_eV": 4.01, "bare_electron_affinity_eV": 3.71}, "film": {"formula": "Na2Se", "space_group": "Fm-3m", "lattice_lengths_A": [6.736, 6.736, 6.736], "face": "(111)", "cells_in_the_ending": 1, "outer_planes_before_relaxing": "Na, Se at 1.0 Å, Na at 1.9 Å", "on_the_relaxed_bare_face": "each element's outermost atom lies at a depth of 0.0 Å for Na and 0.8 Å for Se", "note": "The lattice lengths are the unstrained crystal's, and the bare levels the strained film's.", "hse06_gap_eV": 2.95, "r2scan_rvv10_gap_without_spin_orbit_coupling_eV": 2.66, "spin_orbit_coupling_included": true, "bare_ionisation_energy_eV": 4.63, "bare_electron_affinity_eV": 1.68}, "fit": "3 cells of Na₂Se(111) on 4 of PbS(111), with [11-2] along [01-1], in 61.2 Å² and 101 atoms; the film is strained by +1.9% and +1.9% in the plane and −1.0% along its normal", "values": {"valence_offset_eV": -1.27, "conduction_offset_eV": 1.37, "work_of_separation_J_per_m2": 0.57, "shortest_distance_across_A": 2.77, "interface_dipole_eV": -0.66, "alignment": "straddling (type I), with the lower conduction edge in PbS and the higher valence edge in PbS"}, "standard_errors": {}, "definitions": {"valence_offset_eV": "The film's valence edge less the substrate's.", "conduction_offset_eV": "The film's conduction edge less the substrate's.", "work_of_separation_J_per_m2": "The energy to part the interface into two relaxed slabs, with the film still strained.", "shortest_distance_across_A": "The shortest distance between an atom of the substrate and one of the film.", "interface_dipole_eV": "How far joining raises the film's levels against the substrate's, from where a common vacuum level puts them."}, "search": ["the learned potential PET-MAD, with D3's dispersion, relaxed 32 placings, and has a work of separation of 0.64 J/m² for this one", "PbS(111) is made neutral by a partly filled outer plane, and ends, before relaxing and in 2 cells of its face, in Pb, S₂ at 1.7 Å", "Na₂Se ends, before relaxing and in one cell of its face, in Na, Se at 1.0 Å, Na at 1.9 Å"], "other_endings": [], "bonding": "shortest distance across 2.77 Å (Na–S, the film's atom first); contacts within 1.17 times their covalent radii and 0.7 Å of both atoms' shortest: Na–S 9.8 per nm² at 2.77–2.97 Å, Se–Pb 1.6 per nm² at 2.92 Å, Na–Pb 3.3 per nm² at 3.36–3.58 Å", "structure": {"cell_A": [[4.203, 7.28, 0.0], [-8.407, 0.0, 0.0], [0.0, 0.0, 56.0]], "symbols": "Pb S S Pb Pb S S Pb Pb S S Pb Pb S S Pb Pb S S Pb Pb S S Pb Pb S S Pb Pb S S Pb Pb S S Pb Pb S S Pb Pb S S Pb Pb S S Pb Pb S S Pb Pb S S Pb Na Se Na Na Se Na Na Se Na Na Se Na Na Se Na Na Se Na Na Se Na Na Se Na Na Se Na Na Se Na Na Se Na Na Se Na Na Se Na Na Se Na Na Se Na", "substrate_atoms": 56, "positions_from_the_learned_potential_A": [[-2.1, 6.24, 6.97], [-4.2, 5.03, 8.28], [-2.11, 1.09, 8.49], [-4.21, 0.05, 10.12], [-2.1, 3.64, 10.12], [-2.1, 5.99, 11.89], [-4.2, 2.51, 11.79], [-2.1, 1.21, 13.57], [-4.2, 4.85, 13.57], [-4.2, 0.0, 15.29], [-2.1, 3.64, 15.29], [-4.2, 2.43, 17.0], [-2.1, 6.07, 17.0], [-2.1, 1.21, 18.72], [-4.2, 4.85, 18.72], [-2.1, 3.64, 20.44], [0.0, 0.0, 20.44], [-4.2, 2.43, 22.15], [-2.1, 6.07, 22.15], [-4.2, 4.85, 23.87], [-2.1, 1.21, 23.87], [-2.1, 3.64, 25.54], [-4.15, 7.27, 25.53], [-2.1, 6.09, 27.29], [-4.23, 2.38, 27.39], [-4.25, 4.77, 29.22], [-2.21, 1.31, 29.18], [-2.22, 3.57, 30.68], [2.11, 6.24, 6.97], [0.0, 5.03, 8.28], [-6.31, 1.09, 8.49], [-0.0, 0.05, 10.12], [-6.3, 3.64, 10.12], [2.1, 5.99, 11.89], [0.0, 2.51, 11.79], [-6.3, 1.21, 13.57], [0.0, 4.85, 13.57], [0.0, 0.0, 15.29], [2.1, 3.64, 15.29], [-0.0, 2.43, 17.0], [2.1, 6.07, 17.0], [-6.3, 1.21, 18.72], [0.0, 4.85, 18.72], [2.1, 3.64, 20.44], [-4.2, 0.0, 20.44], [-0.0, 2.43, 22.15], [2.1, 6.07, 22.15], [-0.0, 4.85, 23.87], [-6.3, 1.21, 23.87], [2.07, 3.69, 25.63], [-0.01, 7.24, 25.65], [2.04, 6.04, 27.29], [-0.03, 2.43, 27.32], [0.08, 4.85, 28.92], [-6.29, 1.2, 28.97], [2.0, 3.62, 30.6], [-0.95, 2.89, 49.03], [-6.56, 2.88, 48.21], [0.46, 5.32, 47.21], [-6.57, 2.88, 45.28], [0.45, 5.31, 44.33], [-0.95, 2.88, 43.38], [0.45, 5.31, 41.43], [-0.96, 2.89, 40.48], [-6.56, 2.88, 39.53], [-0.96, 2.88, 37.58], [-6.56, 2.89, 36.63], [0.45, 5.32, 35.76], [-6.84, 2.68, 33.78], [0.64, 5.35, 32.84], [-0.03, 0.04, 30.31], [-5.16, 0.46, 49.03], [-2.35, 0.46, 48.21], [-3.75, 2.89, 47.21], [-2.36, 0.45, 45.28], [-3.76, 2.89, 44.33], [-5.16, 0.46, 43.38], [-3.76, 2.88, 41.43], [-5.16, 0.46, 40.48], [-2.36, 0.46, 39.53], [-5.16, 0.46, 37.58], [-2.36, 0.46, 36.63], [-3.75, 2.85, 35.75], [-2.38, 0.68, 33.63], [-4.02, 2.85, 32.82], [-0.1, 7.26, 30.66], [-5.16, 5.31, 49.03], [-2.35, 5.31, 48.21], [-7.95, 0.46, 47.21], [-2.36, 5.31, 45.28], [-7.96, 0.46, 44.33], [-5.16, 5.31, 43.38], [-7.96, 0.46, 41.43], [-5.16, 5.31, 40.48], [-2.36, 5.31, 39.53], [-5.16, 5.31, 37.58], [-2.36, 5.31, 36.63], [-7.97, 0.46, 35.81], [-2.02, 5.52, 33.7], [-8.0, 0.35, 32.99], [-5.1, 5.31, 33.62]], "relaxed_positions_A": [[-2.1, 6.24, 6.97], [-4.2, 5.03, 8.28], [-2.11, 1.09, 8.49], [-4.21, 0.05, 10.12], [-2.1, 3.64, 10.12], [-2.1, 5.99, 11.89], [-4.2, 2.51, 11.79], [-2.1, 1.21, 13.57], [-4.2, 4.85, 13.57], [-4.2, 0.0, 15.29], [-2.1, 3.64, 15.29], [-4.2, 2.43, 17.0], [-2.1, 6.07, 17.0], [-2.1, 1.21, 18.72], [-4.2, 4.85, 18.72], [-2.1, 3.64, 20.44], [0.0, 0.0, 20.44], [-4.2, 2.43, 22.15], [-2.1, 6.07, 22.15], [-4.2, 4.85, 23.87], [-2.1, 1.21, 23.87], [-2.1, 3.64, 25.55], [-4.16, 7.27, 25.54], [-2.1, 6.09, 27.27], [-4.22, 2.39, 27.36], [-4.27, 4.78, 29.21], [-2.21, 1.31, 29.19], [-2.21, 3.57, 30.66], [2.11, 6.24, 6.97], [0.0, 5.03, 8.28], [-6.31, 1.09, 8.49], [-0.0, 0.05, 10.12], [-6.3, 3.64, 10.12], [2.1, 5.99, 11.89], [0.0, 2.51, 11.79], [-6.3, 1.21, 13.57], [0.0, 4.85, 13.57], [0.0, 0.0, 15.29], [2.1, 3.64, 15.29], [0.0, 2.43, 17.0], [2.1, 6.07, 17.0], [-6.3, 1.21, 18.72], [0.0, 4.85, 18.72], [2.1, 3.64, 20.44], [-4.2, 0.0, 20.44], [0.0, 2.43, 22.15], [2.1, 6.07, 22.15], [0.0, 4.85, 23.87], [-6.3, 1.21, 23.87], [2.07, 3.68, 25.63], [-0.02, 7.25, 25.65], [2.05, 6.04, 27.29], [-0.03, 2.43, 27.31], [0.08, 4.86, 28.92], [-6.3, 1.19, 28.97], [2.0, 3.59, 30.56], [-0.95, 2.89, 49.09], [-6.55, 2.89, 48.27], [0.46, 5.32, 47.27], [-6.56, 2.89, 45.33], [0.45, 5.32, 44.39], [-0.95, 2.89, 43.44], [0.45, 5.31, 41.48], [-0.95, 2.89, 40.54], [-6.55, 2.89, 39.59], [-0.95, 2.89, 37.63], [-6.55, 2.89, 36.69], [0.46, 5.34, 35.76], [-6.83, 2.69, 33.77], [0.62, 5.35, 32.86], [-0.03, 0.04, 30.32], [-5.15, 0.46, 49.09], [-2.35, 0.46, 48.27], [-3.74, 2.89, 47.27], [-2.36, 0.46, 45.33], [-3.75, 2.89, 44.39], [-5.15, 0.46, 43.44], [-3.75, 2.89, 41.48], [-5.15, 0.46, 40.54], [-2.35, 0.46, 39.59], [-5.15, 0.46, 37.63], [-2.35, 0.46, 36.69], [-3.75, 2.86, 35.75], [-2.39, 0.68, 33.62], [-4.01, 2.85, 32.84], [-0.1, 7.25, 30.66], [-5.15, 5.32, 49.09], [-2.35, 5.31, 48.27], [-7.94, 0.47, 47.27], [-2.36, 5.31, 45.33], [-7.95, 0.46, 44.39], [-5.15, 5.31, 43.44], [-7.95, 0.46, 41.48], [-5.15, 5.32, 40.54], [-2.35, 5.31, 39.59], [-5.15, 5.31, 37.63], [-2.35, 5.32, 36.69], [-7.96, 0.45, 35.82], [-2.04, 5.48, 33.68], [-8.0, 0.34, 33.01], [-5.11, 5.3, 33.53]], "largest_force_eV_per_A": 0.072}, "notes_on_the_results": {"warnings": ["PbS's bare levels, and so the dipole, are those of its partly filled plane, and may be far from a real surface's. So may the line-up, where the crystals hardly bond.", "Spin–orbit coupling may close or invert PbS's gap, so its edges may be out by a few tenths of an eV.", "The joined cell has rearranged, moving an atom of Na in Na₂Se by 3.4 Å, and another search could end elsewhere.", "The crystals have begun to react or mix, and the values include that. These atoms have lost at least half of their shortest bonds to their own crystal, and are bonded to the other: 1 Na of Na₂Se (from Se to S).", "The comparison with measurements had no search of the whole zone, and took every spin–orbit shift from r²SCAN, so it doesn't test how the edges of PbS are found here."]}, "run_times": ["structure search with the learned potential PET-MAD and D3 (101 atoms): 175 s on 16 vCPUs (AMD EPYC).", "r²SCAN+rVV10 potentials and edges of a bulk crystal in our DFT code, 2 runs (2 to 3 atoms): 4 to 5 s each on 16 vCPUs (AMD EPYC).", "HSE06 band edges of a bulk crystal in our DFT code, 2 runs (2 to 3 atoms): 5 to 8 s each on 16 vCPUs (AMD EPYC).", "r²SCAN+rVV10 relaxation of a slab in our DFT code, 3 runs (45 to 101 atoms): 45 to 126 s each on 16 vCPUs (AMD EPYC, Intel Xeon).", "r²SCAN+rVV10 single point of a slab in our DFT code, 3 runs (45 to 101 atoms): 40 to 231 s each on 16 vCPUs (AMD EPYC, Intel Xeon).", "HSE06 band edges of PbS, at listed points and over the zone, in our DFT code (2 atoms): 9 s on 16 vCPUs (AMD EPYC).", "HSE06 band edges of PbS over the zone, without and with spin–orbit coupling, each started from r²SCAN, in our DFT code (2 atoms): 54 s on 16 vCPUs (Intel Xeon).", "HSE06 band edges of Na₂Se, at listed points and over the zone, in our DFT code (3 atoms): 10 s on 16 vCPUs (AMD EPYC)."]}